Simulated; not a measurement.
{"property": "structure and energy of a dislocation's core", "host": "GaP", "host_structure": "zinc-blende", "dislocation": "30° Shockley partial", "burgers_vector": "1/6⟨112⟩, 2.23 Å long", "line": "⟨110⟩", "glide_plane": "{111}", "form": "another bonding, which relaxed from the start 'shuffle set, without the glide set's core column'", "series": "The 30° Shockley partial by host and by form, and the dislocations of GaP.", "cell": "A periodic cell of 284 atoms, 7.7 Å long along the line, has two straight dislocations of opposite sign, joined by a ribbon of intrinsic stacking fault. Each lies 17 Å from the nearest other, and the cell was strained to cancel its mean stress, except along the line. The two cores are chemically unlike, and can carry opposite charges, which shifts each one's electrostatic potential.", "method": "Plane-wave PAW DFT, at 0 K, with no vibrations or spin–orbit coupling. Every run has a cutoff of 330 eV (the middle of its fade, and below the program's default for many elements) and Gaussian smearing of 0.01 eV. r²SCAN relaxed the structures, at its own lattice. The values in HSE06 and a dielectric-dependent r²SCAN hybrid (10.7% exact exchange, which is 1/ε∞ in r²SCAN) are single points on those. Each supercell's energy follows the DFT code's search for lower electronic states, magnetic ones included. Forces are under 0.005 eV/Å on a 1×1×2 k-mesh that is shifted by a quarter step. The final energies and bands are on Γ-centred meshes, of 1×1×6 in r²SCAN, and 1×1×4 in HSE06 and the dielectric-dependent r²SCAN hybrid.", "search": "Classical potentials, fitted to other crystals of this sort or to this one, relaxed 693 starts from elasticity, some after heating. DFT relaxed 3 of their low or well-known forms. The learned potential PET-MAD then relaxed 320 random leaps from the lowest, and DFT relaxed 2 of its other forms. Only neutral, stoichiometric cells of this period were tried.", "definition": "Energies are for each Å of one dislocation, as the mean of the two. The excess is over the same atoms in the perfect crystal, and depends on this cell. The core's energy is that less the array's anisotropic elastic energy and the fault's, such that a lone dipole of width d along x has 2 E_core + 2 K ln(d/b) + γd. So it depends on the choice of b as the core's radius. The excess volume is the cell's over the crystal's for the same atoms, at the crystal's length along the line. It includes the change that would cancel the relaxation's leftover stress, by linear elasticity. Forms are compared by the core's energy, with r²SCAN's elastic and fault energies in every method.", "known_errors": "This kind of calculation missed its check against measurements. Only 4 of 11 HSE06 level depths were within a factor of 1.5 (median error 61%), and those of partials in CdTe, ZnSe and GaN, which charge each other in these cells, were 680–850% too deep. r²SCAN matched 9 of 11 imaged forms, no better than guessing, missing AlN's edge and GaN's mixed core. Two spacings in CdTe were 1% and 11% too wide. Energies and bond lengths are unchecked. For the lowest forms of 12 partials and Lomer dislocations, a cell with 1.8 times the atoms changed the core's energy by 0.005 eV/Å (2%) on average, and the array's HSE06 gap by 0.05 eV (5%). Split and metallic cores can change several times as much. In 19 random cases, twice as many leaps from another seed found a lower form twice, by up to 0.015 eV/Å (4%), and once missed the first search's, by 0.07 eV/Å (12%). In 58 tests of r²SCAN, PBEsol and RPBE on small cells, these settings gave forces within 0.5% of those at 600 eV with the default cores.", "excess_energy_eV_per_ang": {"r²SCAN": 0.873, "HSE06": 0.875, "dielectric-dependent r²SCAN hybrid": 0.903}, "in_r²SCAN": {"core_energy_eV_per_ang": 0.586, "elastic_energy_eV_per_ang": 0.253, "prefactor_K_eV_per_ang": 0.147, "fault_energy_mJ_per_m2": 47, "excess_volume_ang3_per_ang": 1.2, "crystal": {"lattice_ang": {"a": 5.452}, "stiffness_GPa": {"C11": 142, "C12": 61, "C44": 73}}}, "forms": {"energy_over_r²SCAN's_lowest_form_eV_per_ang": {"glide set, with its core atoms paired along the line": {"r²SCAN": 0.0, "HSE06": 0.0, "dielectric-dependent r²SCAN hybrid": 0.0}, "another bonding, which relaxed from the start 'shuffle set, without the glide set's core column'": {"r²SCAN": 0.422, "HSE06": 0.433, "dielectric-dependent r²SCAN hybrid": 0.437}}, "agreement": "No method puts another form more than 0.005 eV/Å below r²SCAN's lowest.", "caution": "Some of these results are doubtful; see the notes after them.", "starts_that_gave_no_form_of_their_own": {"glide set, unreconstructed": "It became like the form: glide set, with its core atoms paired along the line."}, "notes_on_the_results": {"caution": ["The forms' two cores ended from 19 to 23 Å apart along x. The elastic term makes up for that only roughly: one 60° core of Si differed by 0.06 eV/Å (18%) between 17 and 21 Å."]}}, "Kohn_Sham_levels": {"about": "In eV above the perfect crystal's valence edge, as the potential at the atoms farthest from the cores places it, and at the mesh's k-points. Each lowest_empty_level includes any fall that r²SCAN finds on a mesh with 3×3 points across the line, which catches valleys away from Γ. They include the shifts from the array's strain and its fault. Where has_gap is false, bands overlap or are partly filled. bands has up to four filled and four empty ones that reach into the gap (in a magnetic cell each is one spin's), each as its lowest and highest level, its filling, and at its end nearest mid-gap its shares within 2.3 bonds of the P core and the Ga core (where an even spread gives 0.12).", "r²SCAN": {"crystal's_gap": 1.85, "highest_filled_level": 0.32, "lowest_empty_level": 0.92, "has_gap": true}, "HSE06": {"crystal's_gap": 2.23, "highest_filled_level": 0.33, "lowest_empty_level": 1.35, "has_gap": true, "bands": [[0.09, 0.29, 1.0, 0.67, 0.03], [0.2, 0.33, 1.0, 0.71, 0.02], [1.35, 1.64, 0.0, 0.01, 0.82], [1.56, 1.82, 0.0, 0.78, 0.02], [1.66, 1.87, 0.0, 0.31, 0.44], [1.7, 1.9, 0.0, 0.38, 0.35]]}, "dielectric-dependent r²SCAN hybrid": {"crystal's_gap": 2.35, "highest_filled_level": 0.33, "lowest_empty_level": 1.4, "has_gap": true}}, "structure_in_r²SCAN": {"about": "z is along the line, and y normal to {111}. The atoms nearest to a core are given as element, x, y and z in Å from its middle, and Löwdin charge in e (less the cell's mean). Atoms count as bonded within 1.2 times the crystal's bond, and like ones that share no unlike neighbour within 1.22 times their covalent radii's sum and 1.4 bonds (1.5 if both lack a neighbour). A core is named after the element of most of its oddly bonded atoms.", "cell_ang": [[20.32, -18.75, 1.06], [19.58, 18.75, -1.12], [0.0, 0.0, 7.71]], "P core": {"period_ang": 3.86, "in_7.71_ang_of_line": {"rings_of_3_4_5_or_7_atoms": {"5": 4}, "atoms_without_their_four_usual_neighbours": {"P bonded to 3 Ga": 2, "P bonded to 3 Ga and 1 P": 4}}, "shortest_and_longest_bonds_ang": {"Ga–P": [2.29, 2.66], "P–P": [2.34, 2.34]}, "least_and_greatest_bond_angle_deg": [95, 144], "least_and_greatest_Voronoi_volume_percent_over_the_crystal's": [-4.8, 16.5], "atoms": ["P -1.12 -0.68 2.09 -0.27", "P -1.12 -0.68 5.94 -0.27", "P 1.11 1.79 1.29 0.04", "P 1.11 1.79 5.15 0.04", "P 2.32 -0.20 1.13 0.00", "P 2.32 -0.20 4.98 0.00", "Ga -2.34 -0.17 3.98 0.08", "Ga -2.34 -0.17 0.13 0.09", "Ga -0.13 2.59 7.15 0.13", "Ga -0.13 2.60 3.29 0.13", "Ga -1.18 -2.97 2.28 0.10", "Ga -1.18 -2.97 6.13 0.10", "P -2.42 2.19 3.65 -0.11", "P -2.42 2.19 7.50 -0.11", "Ga 2.11 -2.82 4.59 0.15", "Ga 2.11 -2.82 0.74 0.15", "Ga 3.70 0.25 6.91 0.08", "Ga 3.70 0.25 3.06 0.08", "P -0.02 -3.77 4.26 -0.11", "P -0.02 -3.78 0.40 -0.11", "Ga 3.01 3.21 1.23 0.08", "Ga 3.01 3.21 5.08 0.08"]}, "Ga core": {"period_ang": 7.71, "in_7.71_ang_of_line": {"rings_of_3_4_5_or_7_atoms": {"5": 2, "7": 2}, "atoms_without_their_four_usual_neighbours": {"Ga bonded to 1 Ga and 3 P": 2, "Ga bonded to 3 P": 4}}, "shortest_and_longest_bonds_ang": {"Ga–P": [2.31, 2.51], "Ga–Ga": [2.73, 2.73]}, "least_and_greatest_bond_angle_deg": [90, 149], "least_and_greatest_Voronoi_volume_percent_over_the_crystal's": [-3.8, 20.2], "electron's_potential_energy_around_it_over_the_far_atoms'_eV": -0.08, "atoms": ["Ga 0.77 0.32 0.04 0.10", "Ga 1.14 0.46 3.86 0.21", "P 2.05 -0.36 5.86 -0.09", "P 2.08 -0.37 1.92 -0.10", "Ga -2.46 0.03 4.65 0.01", "Ga -2.49 0.14 0.77 0.05", "Ga -1.07 -2.30 4.40 0.00", "Ga -0.99 -2.43 0.51 0.05", "P 0.84 2.68 7.34 -0.10", "P 0.86 2.75 3.49 -0.10", "P 0.01 -3.28 2.46 -0.09", "P 0.01 -3.31 6.25 -0.09", "P -2.43 2.51 5.03 -0.11", "Ga -0.30 3.50 5.37 0.11", "Ga 2.24 -2.70 2.18 0.10", "Ga 2.25 -2.70 6.02 0.10", "Ga -0.29 3.51 1.48 0.11", "P -2.45 2.56 1.17 -0.11", "P -3.79 -0.44 2.70 -0.10", "P -3.81 -0.44 6.56 -0.10", "Ga 4.31 0.46 5.77 0.11", "Ga 4.33 0.46 1.89 0.11"]}}, "run_times": ["r²SCAN relaxations of a clean dipole's atoms and cell, in the DFT code, 4 runs (284 to 288 atoms): 878 to 1,492 s each on 16 vCPUs (AMD EPYC).", "r²SCAN band edges of a clean dipole, in the DFT code, 2 runs (284 atoms): 79 to 108 s each on 16 vCPUs (AMD EPYC).", "r²SCAN band edges of a clean dipole, in the DFT code (284 atoms): 36 s on one H200.", "r²SCAN single point of a clean dipole, with a search for lower electronic states, in the DFT code (284 atoms): 26 s on one H100.", "HSE06 single point of a clean dipole, with a search for lower electronic states, in the DFT code (284 atoms): 48 s on one H200.", "dielectric-dependent r²SCAN hybrid single point of a clean dipole, with a search for lower electronic states, in the DFT code (284 atoms): 66 s on one H100.", "r²SCAN relaxations of the stacking fault alone, in the DFT code (12 atoms): 60 s on 8 vCPUs (AMD EPYC).", "a search for other forms of the cores, with the learned potential PET-MAD, 2 runs (284 to 288 atoms): 454 to 475 s each on 16 vCPUs (AMD EPYC, Intel Xeon).", "r²SCAN single point of the perfect supercell, with a search for lower electronic states, in the DFT code (288 atoms): 22 s on one H200.", "HSE06 single point of the perfect supercell, with a search for lower electronic states, in the DFT code (288 atoms): 38 s on one H100.", "dielectric-dependent r²SCAN hybrid single point of the perfect supercell, with a search for lower electronic states, in the DFT code (288 atoms): 58 s on one H200."]}